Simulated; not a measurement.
{"property": "local vibrational modes of a defect", "host": "α-Al₂O₃", "formula": "Al2O3", "defect": "C on a site of O paired with Hf on a site of Al", "symbol": "C_O–Hf_Al", "charge": "+1", "space_group_of_the_host": "R-3c", "series": ["Local modes of C on a site of O paired with another defect, in α-Al₂O₃", "Local modes of C_O–Hf_Al in α-Al₂O₃, by charge", "Local modes of C_O–Hf_Al(+1) across hosts"], "method": "Every value is calculated by DFT, and not measured, in the plane-wave PAW program VASP 6.6.1, and is in the meta-GGA r²SCAN unless it's under another method's name. The cell has 80 sites, on the lattice of r²SCAN in our DFT code, with one mean-value k-point, a cutoff of 500 eV and the PAW files Al, C_GW_new, Hf_sv_GW and O_GW_new. Its charge has a uniform background, and its forces no correction for that. Each run began with a rough one in PBEsol, from neutral atoms, whose mismatch in charge can set off a BRMIX warning there. The form and spin that it starts from were the lowest at this charge in HSE06, in a search of many sites, shapes and spins in our DFT code, on an earlier build, in which this charge is stable for some Fermi levels. That leaves out states whose carrier spreads into the host's bands. Such a search misses a lower form in about 4% of cases. r²SCAN relaxed that start, and moved the light atom (C#1) by ±0.02 Å along three axes. The other force constants began as the perfect supercell's in r²SCAN, with guessed springs for new bonds. Those that a local mode needs were then calculated, by further moves along it, until at least 95% of it lay along calculated moves. That analysis is by our own code. To compare methods, the screened hybrid HSE06 and the GGAs PBEsol and RPBE were each set to relax the defect in that cell, and to move it there along the highest of those modes, up to three (only the highest of a degenerate set), allowing for a small change in their shape. All keep that one lattice. Each method's own would change its values. There is no dispersion term, spin–orbit coupling, temperature or zero-point expansion of the lattice.", "lab_check": "For modes of heavier atoms, r²SCAN passed a check against 45 measured lines in semiconductors, with none in an oxide. It found no mode for one. Its harmonic values of the rest were 2.0% off on average and 9% at worst, and its changes between defects in one host were 8% off, with the right sign in 269 of the 270 that were over 3%. HSE06 was about 2% off, and PBEsol and RPBE 3 to 4% too low. Over both H and heavier atoms, 45 isotope shifts were 4.6% off. Most of the measured lines were read in abstracts, reviews and tables, and no mode in a gap of the host's bands was among them.", "known_error": "In 95 defects in oxides, nitrides and other crystals with wide gaps, a cell of about twice this size changed local modes by 0.5% on average and 2.6% at most, but for one that relaxed otherwise. A 2×2×2 k-mesh changed those of about 120 defects by 0.2% on average and 3% at most. Harder PAW files at 950 eV changed 115 defects' modes by 0.5% on average and 7% at most. Moving every atom changed three defects' by at most 0.2%. A mode near a band's edge can count as local in one cell and not in another, and one can be missed if it's weakly localised, above all in a gap, or if it lies mostly on a displaced neighbour. Under 1,000 cm⁻¹ HSE06's values, which come from its forces, are now and then rough. ", "definitions": "A local mode here lies outside the perfect crystal's phonon bands (over 1% above their top, or in a gap and 2.5% clear of them), and has at least 30% of its kinetic energy on the light atoms and their neighbours. The defect's other atoms may have modes of their own, which are given apart, and only where they were calculated and lie over 2% above the bands. The point group is that of the atoms within about 3 Å of the defect, to 0.05 Å. Modes that it makes degenerate are given as one, at their mean, since the cell's shape and its k-points can split them, and can lower the point group too. Wavenumbers are harmonic unless they're called anharmonic, and are for each element's commonest isotope. Whether a mode shows in infrared absorption or Raman scattering isn't calculated. A light atom's force constants and own wavenumbers are with every other atom held, along its three principal axes, and aren't lines of a spectrum. Its quartiles are those of the wavenumbers among which its kinetic energy along that axis is shared once all atoms move. Inside the host's bands these are rough, since they rest mostly on the perfect crystal's force constants, and are no sharp lines. A small v is a vacancy.", "structure_in_r²SCAN": {"shape": "One C lies 0.42 Å from a 4-fold site of O, with 1 O at 1.75 Å, 3 Al at 1.95 to 2.00 Å and 1 Hf at 2.18 Å. One Hf lies on a 6-fold site of Al, with 5 O at 1.97 to 2.18 Å and 1 C at 2.18 Å. Those two atoms are 2.18 Å apart. Of the host's other atoms, these have drawn apart: Al–O from 1.97 to 2.69 Å.", "point_group": "C1", "atoms_Å": {"C#1": "0.000 0.000 0.000", "O#2": "-0.567 -0.874 1.403", "Al#3": "-1.579 0.282 -1.114", "Al#4": "1.239 -1.082 1.077", "Al#5": "0.960 1.653 0.603", "Hf#6": "0.888 -1.122 -1.639", "O#7": "1.784 0.403 1.932"}, "largest_force_left_eV/Å": 0.009}, "electrons_in_r²SCAN": {"net_spin_μB": 0, "least_gap_within_one_spin_at_the_k_point_eV": 3.21, "energies_of_other_net_spins_above_it_unrelaxed_eV": {"2 μB": 2.43}}, "top_of_the_host's_phonon_bands_in_r²SCAN": "877 cm⁻¹, from the force constants of a perfect cell of 190 sites. Those lack the long-range field of the longest longitudinal optical waves, which may lie higher, or in a gap. Without that field a gap among the optical bands can also close, and a mode in it then isn't listed.", "local_modes": [{"r²SCAN_wavenumber_cm⁻¹": 917, "degeneracy": 1, "lies": "5% above the host's phonon bands, but so near them that the longest longitudinal optical waves, which the cell lacks, may reach it", "shares_of_its_kinetic_energy": {"C#1": 0.65, "Al#4": 0.07, "Al#3": 0.07, "O#7": 0.06}, "moves_for_a_longest_of_1": {"C#1": "0.76 -0.08 0.64", "O#2": "0.07 -0.03 -0.06", "Al#3": "-0.18 0.02 -0.12", "Al#4": "-0.15 0.15 -0.07", "Al#5": "-0.03 -0.03 -0.04", "O#7": "-0.15 -0.10 -0.19"}, "changes_of_bonds_with_those_moves": {"C#1–O#2": -0.36, "C#1–Al#3": 1.21, "C#1–Al#4": -1.09, "C#1–Al#5": -0.54, "C#1–Hf#6": 0.14}, "direction_of_C#1's_move": "50° from the c axis", "isotopes_in_r²SCAN": [{"change": "¹³C in place of ¹²C at C#1", "wavenumber_cm⁻¹": 896, "shift_cm⁻¹": -20.9}], "by_method_cm⁻¹": {"r²SCAN": 917, "HSE06": 920, "PBEsol": 909, "RPBE": 916, "r²SCAN on a shifted 2×2×2 k-mesh": 916}, "methods'_range_as_%_of_their_mean": 1.2}], "light_atoms_in_r²SCAN": [{"atom": "C#1", "neighbours_Å": {"O#2": 1.748, "Al#3": 1.953, "Al#4": 1.966, "Al#5": 2.005, "Hf#6": 2.176}, "principal_axes": [{"axis": "0.74 0.00 0.67", "force_constant_eV/Å²": 30.9, "own_wavenumber_cm⁻¹": 837, "quartiles_cm⁻¹": [810, 920, 920]}, {"axis": "-0.42 0.78 0.47", "force_constant_eV/Å²": 23.9, "own_wavenumber_cm⁻¹": 736, "quartiles_cm⁻¹": [690, 790, 790]}, {"axis": "-0.52 -0.63 0.58", "force_constant_eV/Å²": 13.4, "own_wavenumber_cm⁻¹": 550, "quartiles_cm⁻¹": [450, 570, 640]}]}], "bonds_by_method_Å": {"C#1–O#2": {"r²SCAN": 1.748, "HSE06": 1.671, "PBEsol": 1.664, "RPBE": 1.722, "r²SCAN on a shifted 2×2×2 k-mesh": 1.749}}, "host_crystal": {"primitive_cell_Å": ["-4.7596 0.0000 0.0000", "2.3798 -4.1219 0.0000", "-2.3798 1.3740 4.3321"], "supercell_matrices": {"80 sites": [[-2, -2, 0], [-2, 0, 0], [0, 0, -2]]}}, "run_times": ["r²SCAN relaxation, force constants and local modes, in VASP, in the small cell (80 atoms): 1,742 s on 16 vCPUs (AMD EPYC).", "HSE06 relaxation and displacements, in VASP, in the small cell (80 atoms): 1,774 s on 16 vCPUs (AMD EPYC).", "PBEsol relaxation and displacements, in VASP, in the small cell (80 atoms): 269 s on 16 vCPUs (AMD EPYC).", "RPBE relaxation and displacements, in VASP, in the small cell (80 atoms): 261 s on 16 vCPUs (AMD EPYC).", "r²SCAN relaxation and displacements, in VASP, in the small cell, on a 2×2×2 k-mesh (80 atoms): 1,127 s on 16 vCPUs (AMD EPYC).", "r²SCAN single point at another spin, in VASP, in the small cell (80 atoms): 130 s on 16 vCPUs (AMD EPYC)."]}